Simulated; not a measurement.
{"material": "P2₁/c NdSe₂(100) on Amm2 BaTiO₃(100)", "family": "junctions of semiconductors and insulators", "design": {"substrate": "BaTiO3 Amm2", "film": "NdSe2", "fit": 1}, "method": "One abrupt interface between two stoichiometric slabs in vacuum, at 0 K, with the film strained to the substrate. Indices are on the axes of each space group's standard setting. Each crystal was relaxed beforehand in r²SCAN+rVV10 in VASP. The learned potential PET-MAD ranked its faces and endings, and with D3 chose the arrangement, and but for magnetic metals and some other magnets set the film's thinning and inner displacements and each slab's far face, which DFT holds as they are. r²SCAN+rVV10 in our DFT code (PAW, 480 eV, dipole correction) relaxed up to 6 Å on each side of the interface, and the same atoms of each slab alone, for up to three pairs of endings. The values are those of the pair with the highest work of separation less the cost of its two cuts, which is the potential's less what the bare slabs gain in DFT. Band edges are those of the unstrained bulk crystals in HSE06, plus any spin–orbit shift from r²SCAN in VASP, lined up by the atoms' potentials in each slab's middle, and followed to the interface along any field there.", "check_against_measurements": {"summary": "The valence offsets were compared with published measurements on 103 pairs, whatever face was measured, and the conduction offsets on 40, many of them derived from measured gaps. They were 0.91 and 0.93 eV off (root mean square). Half of the valence offsets were within 0.38 eV, but 19 missed by over 1 eV, and the worst by 3.9 eV. Sorted afterwards, those with a face that is said to be made neutral by a partly filled plane, or with a warning of a field, did no better than predicting no change, and those with a gap of over 6 eV were about 1.2 eV off. The work and the dipole are unchecked. About a fifth of the library was added after this comparison: most of its magnets, ordered alloys and semimetals, every crystal of over 24 atoms, and those with Pr, Nd or a noble gas.", "properties": {"valence offset": {"bar": "missed, with a mean error in a change of 0.92 eV, against a bar of 0.35 and 1.76 for predicting no change", "least_change_taken_as_resolved": "0.95 eV"}, "conduction offset": {"bar": "missed, with a mean error in a change of 0.70 eV, against a bar of 0.35 and 1.42 for predicting no change", "least_change_taken_as_resolved": "0.95 eV"}}}, "warnings": ["The 4f electrons of Nd are held in the core, as for a trivalent atom, by pslibrary's PAW files with an added f projector that was set by agreement with VASP.", "In real NdSe₂, 4f levels can lie inside this gap, which may then be narrower, and neither code has them.", "Nothing tests how far the two crystals would react in time, or whether this interface could be grown. Other faces, endings or oxygen contents can give very different values."], "caution": "Some of these results are doubtful; see the notes after them.", "substrate": {"formula": "BaTiO3", "space_group": "Amm2", "lattice_lengths_A": [3.972, 5.668, 5.683], "face": "(100)", "cells_in_the_ending": 1, "outer_planes_before_relaxing": "TiO₂, BaO at 2.0 Å", "on_the_relaxed_bare_face": "each element's outermost atom lies at a depth of 0.0 Å for O, 0.1 Å for Ti and 1.9 Å for Ba", "hse06_gap_eV": 3.52, "r2scan_rvv10_gap_without_spin_orbit_coupling_eV": 2.44, "spin_orbit_coupling_included": true, "bare_ionisation_energy_eV": 7.5, "bare_electron_affinity_eV": 3.99}, "film": {"formula": "NdSe2", "space_group": "P2_1/c", "lattice_lengths_A": [8.487, 4.184, 8.402], "face": "(100)", "cells_in_the_ending": 1, "outer_planes_before_relaxing": "Se₂, Nd₂ at 0.8 Å", "on_the_relaxed_bare_face": "each element's outermost atom lies at a depth of 0.0 Å for Se and 1.0 Å for Nd", "note": "The lattice lengths are the unstrained crystal's, and the bare levels the strained film's.", "hse06_gap_eV": 0.44, "r2scan_rvv10_gap_without_spin_orbit_coupling_eV": 0.17, "spin_orbit_coupling_included": true, "bare_ionisation_energy_eV": 5.34, "bare_electron_affinity_eV": 4.89}, "fit": "1 cell of NdSe₂(100) on 2 of BaTiO₃(100), with [010] along [011], in 32.2 Å² and 86 atoms; the film is strained by −4.0% and −4.5% in the plane and +3.5% along its normal", "values": {"valence_offset_eV": 1.38, "conduction_offset_eV": -1.69, "work_of_separation_J_per_m2": 0.8, "shortest_distance_across_A": 2.75, "interface_dipole_eV": -0.78, "alignment": "straddling (type I), with the lower conduction edge in NdSe₂ and the higher valence edge in NdSe₂"}, "standard_errors": {}, "definitions": {"valence_offset_eV": "The film's valence edge less the substrate's.", "conduction_offset_eV": "The film's conduction edge less the substrate's.", "work_of_separation_J_per_m2": "The energy to part the interface into two relaxed slabs, with the film still strained.", "shortest_distance_across_A": "The shortest distance between an atom of the substrate and one of the film.", "interface_dipole_eV": "How far joining raises the film's levels against the substrate's, from where a common vacuum level puts them."}, "search": ["the learned potential PET-MAD, with D3's dispersion, relaxed 32 placings of 2 pairs of endings, and has a work of separation of 0.94 J/m² for this one", "BaTiO₃ ends, before relaxing and in one cell of its face, in TiO₂, BaO at 2.0 Å", "NdSe₂ ends, before relaxing and in one cell of its face, in Se₂, Nd₂ at 0.8 Å", "the potential has no spin, and was given La in place of Nd"], "other_endings": ["in the same DFT with BaTiO₃ ending in BaO, TiO₂ at 2.0 Å, which ranks 0.31 J/m² behind: valence offset −0.20 eV, conduction offset −3.27 eV, dipole +1.23 eV and work of separation 0.49 J/m², with a bare ionisation energy of 3.91 eV for BaTiO₃ and Se–Ba nearest across (its joined cell's furthest atom, of Ba, moved 0.09 Å; less sure, for a field in a slab, charge in r²SCAN's own bands and states deep in a bare slab's gap)"], "bonding": "shortest distance across 2.75 Å (Se–Ti, the film's atom first); contacts within 1.17 times their covalent radii and 0.7 Å of both atoms' shortest: Se–Ti 6.2 per nm² at 2.75 Å", "structure": {"cell_A": [[4.013, 0.0, 0.0], [0.021, 8.027, 0.0], [0.0, 0.0, 60.48]], "symbols": "Ba O Ti O O Ba O Ti O O Ba O Ti O O Ba O Ti O O Ba O Ti O O Ba O Ti O O Ba O Ti O O Ba O Ti O O Ba O Ti O O Ba O Ti O O Se Se Nd Nd Se Se Se Se Nd Nd Se Se Se Se Nd Nd Se Se Se Se Nd Nd Se Se Se Se Nd Nd Se Se Se Se Nd Nd Se Se", "substrate_atoms": 50, "positions_from_the_learned_potential_A": [[0.03, 8.02, 7.91], [2.07, 2.06, 7.87], [1.98, 1.97, 9.76], [2.05, 0.07, 9.77], [0.07, 2.05, 9.77], [0.01, 0.0, 11.81], [2.07, 2.06, 11.8], [1.97, 1.97, 13.77], [2.06, 0.08, 13.77], [0.09, 2.06, 13.77], [0.01, 0.01, 15.76], [2.07, 2.06, 15.76], [1.97, 1.97, 17.74], [2.06, 0.08, 17.74], [0.09, 2.06, 17.74], [0.01, 0.01, 19.73], [2.07, 2.06, 19.73], [1.95, 1.95, 21.71], [2.06, 0.1, 21.71], [0.1, 2.06, 21.71], [4.03, 8.02, 23.76], [2.08, 2.07, 23.69], [1.94, 1.93, 25.61], [2.08, 0.13, 25.68], [0.14, 2.08, 25.68], [0.02, 4.01, 7.91], [2.08, 6.08, 7.87], [1.99, 5.99, 9.76], [2.06, 4.08, 9.77], [0.08, 6.06, 9.77], [0.02, 4.02, 11.81], [2.08, 6.08, 11.8], [1.98, 5.98, 13.77], [2.07, 4.09, 13.77], [0.1, 6.07, 13.77], [0.02, 4.02, 15.76], [2.08, 6.08, 15.76], [1.98, 5.98, 17.74], [2.07, 4.09, 17.74], [0.1, 6.07, 17.74], [0.02, 4.02, 19.73], [2.08, 6.08, 19.73], [1.96, 5.96, 21.71], [2.07, 4.11, 21.71], [0.12, 6.08, 21.71], [4.02, 4.01, 23.76], [2.09, 6.09, 23.69], [1.94, 5.94, 25.61], [2.09, 4.14, 25.68], [0.15, 6.09, 25.68], [0.22, 0.2, 52.61], [0.19, 4.21, 52.61], [2.28, 2.2, 51.62], [2.15, 6.21, 51.62], [0.41, 2.25, 49.22], [4.02, 6.26, 49.22], [2.0, 4.18, 49.2], [2.42, 0.18, 49.21], [0.13, 4.24, 46.78], [0.28, 0.22, 46.79], [2.21, 6.24, 45.88], [2.23, 2.22, 45.89], [0.21, 0.19, 43.67], [0.2, 4.21, 43.66], [2.29, 2.19, 42.77], [2.15, 6.2, 42.76], [0.43, 2.24, 40.4], [4.0, 6.25, 40.39], [1.99, 4.17, 40.37], [2.43, 0.17, 40.37], [0.13, 4.22, 38.0], [0.28, 0.21, 38.0], [2.21, 6.22, 37.1], [2.23, 2.21, 37.1], [0.21, 0.18, 34.88], [0.2, 4.19, 34.88], [2.29, 2.18, 33.99], [2.15, 6.19, 33.98], [0.42, 2.23, 31.56], [4.01, 6.24, 31.56], [2.01, 4.16, 31.55], [2.41, 0.16, 31.55], [0.17, 4.22, 29.16], [0.25, 0.2, 29.16], [2.21, 6.22, 28.33], [2.22, 2.21, 28.33]], "relaxed_positions_A": [[0.03, 8.02, 7.91], [2.07, 2.06, 7.87], [1.98, 1.97, 9.76], [2.05, 0.07, 9.77], [0.07, 2.05, 9.77], [0.01, 0.0, 11.81], [2.07, 2.06, 11.8], [1.97, 1.97, 13.77], [2.06, 0.08, 13.77], [0.09, 2.06, 13.77], [0.01, 0.01, 15.76], [2.07, 2.06, 15.76], [1.97, 1.97, 17.74], [2.06, 0.08, 17.74], [0.09, 2.06, 17.74], [0.01, 0.01, 19.73], [2.07, 2.06, 19.73], [1.96, 1.95, 21.7], [2.06, 0.09, 21.71], [0.1, 2.06, 21.71], [4.04, 8.03, 23.76], [2.08, 2.07, 23.7], [1.95, 1.94, 25.6], [2.08, 0.13, 25.69], [0.14, 2.08, 25.69], [0.02, 4.01, 7.91], [2.08, 6.08, 7.87], [1.99, 5.99, 9.76], [2.06, 4.08, 9.77], [0.08, 6.06, 9.77], [0.02, 4.02, 11.81], [2.08, 6.08, 11.8], [1.98, 5.98, 13.77], [2.07, 4.09, 13.77], [0.1, 6.07, 13.77], [0.02, 4.02, 15.76], [2.08, 6.08, 15.76], [1.98, 5.98, 17.74], [2.07, 4.09, 17.74], [0.1, 6.07, 17.74], [0.02, 4.02, 19.73], [2.08, 6.08, 19.73], [1.97, 5.96, 21.7], [2.07, 4.11, 21.71], [0.11, 6.07, 21.71], [4.03, 4.02, 23.76], [2.09, 6.09, 23.7], [1.95, 5.95, 25.6], [2.09, 4.14, 25.69], [0.15, 6.09, 25.69], [0.21, 0.2, 52.46], [0.18, 4.21, 52.46], [2.27, 2.2, 51.47], [2.14, 6.21, 51.47], [0.4, 2.25, 49.07], [4.01, 6.26, 49.07], [1.99, 4.18, 49.05], [2.41, 0.18, 49.06], [0.12, 4.24, 46.63], [0.27, 0.23, 46.64], [2.2, 6.24, 45.73], [2.22, 2.22, 45.74], [0.2, 0.2, 43.52], [0.19, 4.21, 43.51], [2.28, 2.19, 42.62], [2.13, 6.21, 42.61], [0.42, 2.24, 40.25], [3.99, 6.25, 40.24], [1.98, 4.17, 40.22], [2.42, 0.17, 40.22], [0.12, 4.22, 37.85], [0.27, 0.21, 37.85], [2.2, 6.22, 36.95], [2.22, 2.21, 36.95], [0.2, 0.18, 34.73], [0.19, 4.19, 34.73], [2.28, 2.18, 33.84], [2.13, 6.19, 33.83], [0.42, 2.23, 31.5], [4.0, 6.24, 31.5], [1.97, 4.15, 31.47], [2.44, 0.14, 31.48], [0.14, 4.22, 29.13], [0.26, 0.21, 29.14], [2.2, 6.21, 28.33], [2.22, 2.2, 28.33]], "largest_force_eV_per_A": 0.015}, "notes_on_the_results": {"warnings": ["In the slab of NdSe₂, the elements' potentials have shifted from the bulk's by amounts that differ by 0.37 eV, and their mean places its edges.", "Alone, the slab of NdSe₂ has states deep in its gap, as a face that isn't fully reconstructed does. Its bare levels, the dipole and the work may therefore be far from a real surface's, and so may the line-up where the crystals hardly bond.", "The joined cell has next to no gap in r²SCAN, so the offsets depend on how the states there are filled."]}, "run_times": ["structure search with the learned potential PET-MAD and D3 (86 atoms): 143 s on 16 vCPUs (AMD EPYC).", "r²SCAN+rVV10 potentials and edges of a bulk crystal in our DFT code, 2 runs (5 to 12 atoms): 17 s each on 16 vCPUs (AMD EPYC, Intel Xeon).", "HSE06 band edges of a bulk crystal in our DFT code (5 atoms): 19 s on 16 vCPUs (Intel Xeon).", "HSE06 band edges of a bulk crystal in our DFT code (12 atoms): 132 s on 16 vCPUs (Intel Xeon).", "r²SCAN+rVV10 relaxation of a slab in our DFT code, 5 runs (36 to 86 atoms): 42 to 398 s each on 16 vCPUs (Intel Xeon).", "r²SCAN+rVV10 single point of a slab in our DFT code, 5 runs (36 to 86 atoms): 64 to 292 s each on 16 vCPUs (Intel Xeon)."]}